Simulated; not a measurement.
{"property": "nucleation of a metal on a surface: a small cluster, flat against heaped", "metal": "Rh", "atoms": 4, "substrate": "bare RuO₂(110)", "series": ["Rh clusters on bare RuO₂(110), by the number of atoms", "Clusters of 4 atoms on bare RuO₂(110), by the metal", "Clusters of 4 Rh atoms, by the substrate"], "slab": "The slab was cut from the bulk crystal, with 3 trilayers. The lowest is held at the bulk's places. Its cell has 108 atoms. This slab's lowest state is magnetic in r²SCAN+rVV10, and more weakly so in RPBE, which wasn't checked against a measurement.", "method": "Plane-wave PAW DFT, with a dipole correction, a 3×3 k-mesh and 0.15 eV of Gaussian smearing, from which the energies are extrapolated to none. PBEsol (cutoff 510 eV) chose the structures. r²SCAN+rVV10 (570 eV) and RPBE (510 eV) relaxed those again wherever they give a value, with no wider search. All are on r²SCAN+rVV10's lattice. In the DFT code each final energy had a search for lower electronic states with collinear spins, which doesn't try every magnetic order. There is no spin–orbit, zero-point or thermal term, and no vibrations were calculated. The free atom is in each method's lowest state, which needn't be the real atom's.", "search": "The learned potentials PET-MAD-S v1.6.0 and PET-OMat-S v1.0.0 (with D3) and a third one relaxed 450 random, grown and altered starts, and any that split or came within 4.3 Å of its periodic image was dropped. PBEsol at 450 eV on a 2×2 k-mesh shifted off Γ began to relax 18 of their low structures, and went on with 8, of which 3 had the full settings. A potential also chose some of the relaxations' steps, but every structure here ends on DFT's own forces (at most 0.06 eV/Å, or 0.08 in the other relaxed methods).", "definitions": "A cluster is heaped if an atom sits on top of others, or stands over 1.2 Å above one and clearly further from the slab, so an upright one counts. Any other is called flat, and can be tilted, puckered or even three-dimensional. Either may be a saddle. One under which a bond of the slab has parted counts apart, as reacted. Reactions, alloying and defects weren't searched for. But for their difference, the energies are of the lower of flat and heaped, and a positive binding is a gain.", "known_errors": "This method missed our own marks against measurements. In r²SCAN+rVV10, dimers' binding on metals had a median error of 47% (0.09 eV; always guessing the measured median gives 34%), too strong in 6 of 14, with the right sign in 10 of 11 changes over 0.1 eV. Lone atoms' binding, nearly all on metals, had a median error of 26% (0.53 eV; always guessing the measured median gives 15%), too strong in 21 of 26, with the right sign in 48 of 62 changes over 0.1 eV. Whether the flat cluster of six is the lower gave the observed wetting in 50 of 59 pairs, and wrongly said 'wets' in 9 and 'does not wet' in 0, while guessing that metals alone are wetted gets 50. No nitride, silica or passivated face was among these. A search of twice the effort from another seed, on 25 random pairs of this sort, ended over 0.1 eV lower for 8 of 129 structures and as much higher for 1 (by at most 1.2 eV, or 11% of that one's binding against free atoms). It found 6 forms that the first hadn't, and missed 3. With a denser mesh (and a metal one layer thicker) or a wider sheet, the binding per atom of 12 clusters of four against free atoms moved by at most 0.09 eV (2%). Heaped less flat moved by at most 0.11 eV (10% of its mean size), but for one case whose new search missed the lowest heap, by 2.0 eV.", "doubts": ["Some of these results are doubtful; see the notes after them."], "energies_eV": {"heaped less flat, for the whole cluster (positive if flat is lower)": {"PBEsol": 0.81, "r²SCAN+rVV10": 0.78, "RPBE": 0.41}, "binding per atom, against lone adatoms": {"PBEsol": 1.11, "r²SCAN+rVV10": 1.04, "RPBE": 1.05}, "binding of the last atom, against a lone adatom": {"PBEsol": 2.02, "r²SCAN+rVV10": 1.63, "RPBE": 1.8}, "energy per atom over the bulk metal": {"PBEsol": 1.58, "r²SCAN+rVV10": 1.5, "RPBE": 1.42}, "binding per atom, against free atoms": {"PBEsol": 5.09, "r²SCAN+rVV10": 4.29, "RPBE": 3.57}, "binding against two clusters, of 2 and 2 atoms": {"PBEsol": 2.13, "r²SCAN+rVV10": 2.31, "RPBE": 2.36}}, "agreement_on_the_sign": {"heaped less flat, for the whole cluster (positive if flat is lower)": "all 3 methods agree", "binding per atom, against lone adatoms": "all 3 methods agree"}, "changes_of_form": ["The methods' values for the flat cluster are of unlike magnetic states, whose atoms' moments sum to 0.0 μB in PBEsol, 4.9 μB in r²SCAN+rVV10 and 0.8 μB in RPBE."], "structures_in_PBEsol": {"surface_cell_ang": [[11.25, 0.0], [-4.16, 10.45]], "flat": {"shape": "planar", "raised_atoms": 0, "distances_between_neighbours_ang": [2.36, 2.36, 2.4, 2.4], "each_atom's_nearest_in_the_slab_ang": ["O 1.98", "O 2.06", "O 1.98", "O 2.06"], "heights_over_the_clean_slab's_highest_atom_but_H_ang": [0.96, 1.03, 0.96, 1.03], "largest_move_of_a_slab_atom_but_H_ang": 0.44, "bader_charge_e": 1.17, "atoms'_Hirshfeld_moments_muB": [0.0, 0.0, 0.0, 0.0], "moment_of_the_cell_muB": 3.6, "work_function_eV": 4.86, "binding_within_the_cluster_lifted_off_and_frozen_eV": 12.1, "binding_of_that_frozen_cluster_to_the_slab_eV": 8.27, "distance_to_its_periodic_image_ang": 7.9, "atoms_from_its_middle_ang": ["Rh -0.10 1.66 -0.03", "Rh -1.69 -0.14 0.03", "Rh 0.10 -1.66 -0.03", "Rh 1.69 0.14 0.03"], "nearest_slab_atoms_ang": ["O 0.37 3.36 -0.93", "O -0.37 -3.36 -0.93", "O 2.91 1.53 -0.86", "O -2.91 -1.53 -0.86", "Ru -1.21 0.84 -2.18", "Ru 1.21 -0.84 -2.18", "O -0.73 -1.04 -2.58", "O 0.73 1.04 -2.58", "O -3.23 0.77 -2.13", "O 3.23 -0.77 -2.13", "O -1.91 2.73 -2.14", "O 1.91 -2.73 -2.14", "Ru 1.80 2.60 -2.14", "Ru -1.80 -2.60 -2.14"]}, "heaped": {"shape": "three-dimensional", "raised_atoms": 1, "distances_between_neighbours_ang": [2.42, 2.43, 2.46, 2.49, 2.51, 2.62], "each_atom's_nearest_in_the_slab_ang": ["O 2.04, O 2.22", "O 4.14", "O 1.99", "O 1.94"], "heights_over_the_clean_slab's_highest_atom_but_H_ang": [0.63, 2.83, 1.03, 1.01], "largest_move_of_a_slab_atom_but_H_ang": 0.4, "bader_charge_e": 1.04, "atoms'_Hirshfeld_moments_muB": [0.0, 0.1, 0.0, 0.0], "moment_of_the_cell_muB": 3.7, "work_function_eV": 4.71, "binding_within_the_cluster_lifted_off_and_frozen_eV": 12.21, "binding_of_that_frozen_cluster_to_the_slab_eV": 7.35, "distance_to_its_periodic_image_ang": 9.0, "atoms_from_its_middle_ang": ["Rh 0.88 1.08 -0.75", "Rh 0.12 0.28 1.46", "Rh -1.49 0.03 -0.34", "Rh 0.49 -1.38 -0.37"], "nearest_slab_atoms_ang": ["O -0.25 -2.93 -1.27", "O -2.78 -1.17 -1.28", "O 0.82 1.38 -2.76", "O 2.89 1.90 -1.17", "Ru 1.37 -0.57 -2.64", "Ru -1.19 1.20 -2.60", "O -0.59 -0.68 -2.86", "O 0.60 3.78 -1.39", "Ru 1.94 3.00 -2.52", "O 2.03 -2.41 -2.57", "O -3.17 1.13 -2.51", "Ru -1.66 -2.25 -2.53", "O 3.33 -0.44 -2.50"]}}, "lone_adatom": {"binding_against_the_free_atom_eV": {"PBEsol": 3.98, "r²SCAN+rVV10": 3.25, "RPBE": 2.52}, "in_PBEsol": {"each_atom's_nearest_in_the_slab_ang": ["O 1.95, O 1.99"], "heights_over_the_clean_slab's_highest_atom_but_H_ang": [0.55], "largest_move_of_a_slab_atom_but_H_ang": 0.24, "bader_charge_e": 0.54, "atoms'_Hirshfeld_moments_muB": [0.0], "moment_of_the_cell_muB": 2.2, "work_function_eV": 5.0}}, "free_atom's_unpaired_electrons": {"PBEsol": 3.0, "r²SCAN+rVV10": 3.0, "RPBE": 3.0}, "bulk_metal_cohesive_energy_eV": {"PBEsol": 6.67, "r²SCAN+rVV10": 5.79, "RPBE": 4.99}, "clean_slab_in_PBEsol": {"work_function_eV": 5.39}, "other_runs": "Those of the lone adatom, the clean slab and the other references are in this pair's record of two atoms, and each smaller cluster's in its own.", "notes_on_the_results": {"doubts": ["Under the lone adatom, the slab's own moment changed by -4 μB in PBEsol.", "The lone adatom is only metastable. A separate search found one that stretches or opens a bond of the surface, and is more strongly bound by 0.24 eV in RPBE (9% of its binding).", "The clean slab is magnetic in PBEsol, r²SCAN+rVV10 and RPBE, which may be an artefact, and the energies there include whatever of that magnetism the metal quenches."]}, "run_times": ["relaxations with a learned potential, and not DFT, 5 runs (112 atoms): 2 to 24 s each on one shared H100.", "search for a cluster's structures on the learned potential PET-MAD-S v1.6.0 (112 atoms): 924 s on 8 vCPUs (AMD EPYC).", "search for a cluster's structures on the learned potential PET-OMat-S v1.0.0 (112 atoms): 923 s on 8 vCPUs (AMD EPYC).", "PBEsol points of a first look at a cluster, in the DFT code, 8 runs (112 atoms): 160 to 584 s each on 16 vCPUs (AMD EPYC, Intel Xeon).", "PBEsol points of a first look at a cluster (first steps chosen on PET-OMat-S v1.0.0, corrected to them), in the DFT code, 4 runs (112 atoms): 165 to 472 s each on 16 vCPUs (AMD EPYC, Intel Xeon).", "PBEsol points of a first look at a cluster (first steps chosen on PET-MAD-S v1.6.0, corrected to them), in the DFT code, 6 runs (112 atoms): 211 to 793 s each on 16 vCPUs (AMD EPYC, Intel Xeon).", "PBEsol points that relax a cluster (first steps chosen on PET-OMat-S v1.0.0, corrected to them), in the DFT code, 2 runs (112 atoms): 117 to 159 s each on 16 vCPUs (AMD EPYC).", "PBEsol points that relax a cluster, in the DFT code, 3 runs (112 atoms): 190 to 322 s each on 16 vCPUs (AMD EPYC, Intel Xeon).", "PBEsol points that relax a cluster (first steps chosen on PET-MAD-S v1.6.0, corrected to them), in the DFT code, 3 runs (112 atoms): 219 to 334 s each on 16 vCPUs (AMD EPYC, Intel Xeon).", "PBEsol points that relax a cluster, with the search for lower states (first steps chosen on PET-OMat-S v1.0.0, corrected to them), in the DFT code, 2 runs (112 atoms): 604 to 652 s each on 32 vCPUs (AMD EPYC).", "PBEsol points that relax a cluster, with the search for lower states (first steps chosen on PET-MAD-S v1.6.0, corrected to them), in the DFT code (112 atoms): 1,257 s on 32 vCPUs (AMD EPYC).", "r²SCAN+rVV10 points that relax a cluster, with the search for lower states (first steps chosen on PET-OMat-S v1.0.0, corrected to them), in the DFT code (112 atoms): 806 s on 32 vCPUs (AMD EPYC).", "RPBE points that relax a cluster, with the search for lower states (first steps chosen on PET-OMat-S v1.0.0, corrected to them), in the DFT code (112 atoms): 646 s on 32 vCPUs (AMD EPYC).", "PBEsol single points of a cluster lifted off its slab, with the search for lower states, in the DFT code, 2 runs (4 atoms): 50 to 116 s each on 8 vCPUs (AMD EPYC, Intel Xeon).", "r²SCAN+rVV10 points that relax a cluster, with the search for lower states (first steps chosen on PET-MAD-S v1.6.0, corrected to them), in the DFT code (112 atoms): 1,132 s on 32 vCPUs (AMD EPYC).", "RPBE points that relax a cluster, with the search for lower states (first steps chosen on PET-MAD-S v1.6.0, corrected to them), in the DFT code (112 atoms): 604 s on 32 vCPUs (AMD EPYC)."]}